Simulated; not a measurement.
{"series": "Reactions of SiH2I2 in the gas: exchange at Si–I", "what_changes": "the other molecule", "about": "These values are gathered from the members' own records, and the series may have further members that aren't given here. A pair of members is compared in the methods that have both. The methods disagree on it if two put it in opposite orders, each by more than any stated margin, and it's otherwise too close to tell if one is within that margin. Signs are counted likewise. A percentage is null where the mean size is within the margin. Agreement between methods doesn't show that they're right.", "quantities": [{"quantity": "the reaction's enthalpy at 298 K, in kJ/mol", "methods_and_checks": ["Single points in def2-TZVPD in PySCF, on ωB97X-D3(BJ) structures (or in a few cases ωB97X-V's) that the learned potential OrbMol-v2 proposed, with harmonic thermal terms. Each is one reaction of free molecules in the gas, which was listed by rule, and the pair may react faster in another way. Against measurements on small molecules, ωB97M-V missed three of our five marks. Its reaction enthalpies are off by 7 kJ/mol on average (8%) in 27 cases with no transition metal, which passed, and by 20 (24%) in 14 with one, which missed. Its 16 rates of abstraction are off threefold on average, which passed. Its 12 other rates are off twentyfold, and their changes between like cases by 106%, which missed. The worst are its only two of transition metals: Ti(NMe2)4 with NH3 is ten million times too slow, for no known reason, and Fe(CO)4 with H2, which changes spin, 20,000 times too fast. Its 20 activation energies are off by 7 kJ/mol (42%), which missed. In that order CCSD(T), which lacks that Ti case, is off by 6%, 16%, elevenfold, eightfold and 21%. Four more cases have no calculated rate. Nearly all the rates are of silanes and germanes, and none is of Mo, W, Ru, Rh or Ir, nor of an exchange between centres, a silylation, an addition to an oxo or a transfer of O."], "members": [{"member": "SiH2I2 + (CH3)2NNH2 → SiH2INHN(CH3)2 + HI", "ωB97M-V": 5.3, "PW6B95-D3(BJ)": 11.8, "PBE0-D3(BJ)": 14.2, "r²SCAN-D4": 9.5}, {"member": "SiH2I2 + (CH3)3CNH2 → SiH2INHC(CH3)3 + HI", "ωB97M-V": 5.3, "PW6B95-D3(BJ)": 9.6, "PBE0-D3(BJ)": 13.6, "r²SCAN-D4": 10.3}, {"member": "SiH2I2 + Al(C2H5)3 → SiH2ICH2CH3 + Al(C2H5)2I", "ωB97M-V": -103.8, "PW6B95-D3(BJ)": -102.5, "PBE0-D3(BJ)": -103.0, "r²SCAN-D4": -102.2}, {"member": "SiH2I2 + Al(CH3)3 → SiH2ICH3 + Al(CH3)2I", "ωB97M-V": -90.8, "PW6B95-D3(BJ)": -88.5, "PBE0-D3(BJ)": -89.9, "r²SCAN-D4": -90.6}, {"member": "SiH2I2 + Al(N(CH3)2)3 → SiH2IN(CH3)2 + Al(N(CH3)2)2I", "note": "Its own record has doubts.", "ωB97M-V": -65.3, "PW6B95-D3(BJ)": -61.9, "PBE0-D3(BJ)": -64.5, "r²SCAN-D4": -62.6}, {"member": "SiH2I2 + AlH3 → SiH3I + AlH2I", "note": "Its own record has doubts.", "ωB97M-V": -74.5, "PW6B95-D3(BJ)": -73.8, "PBE0-D3(BJ)": -73.6, "r²SCAN-D4": -76.9}, {"member": "SiH2I2 + BH3 → SiH3I + BH2I", "ωB97M-V": 3.6, "PW6B95-D3(BJ)": 2.0, "PBE0-D3(BJ)": 1.3, "r²SCAN-D4": -1.3}, {"member": "SiH2I2 + CH3C(O)OH → SiH2IOC(CH3)(O) + HI", "ωB97M-V": -12.7, "PW6B95-D3(BJ)": -6.1, "PBE0-D3(BJ)": 1.4, "r²SCAN-D4": -8.6}, {"member": "SiH2I2 + CH3CH(CH3)OH → SiH2IOCH(CH3)2 + HI", "ωB97M-V": -32.5, "PW6B95-D3(BJ)": -26.3, "PBE0-D3(BJ)": -19.8, "r²SCAN-D4": -29.2}, {"member": "SiH2I2 + CH3CH2OH → SiH2IOCH2CH3 + HI", "ωB97M-V": -32.1, "PW6B95-D3(BJ)": -25.7, "PBE0-D3(BJ)": -19.3, "r²SCAN-D4": -29.5}, {"member": "SiH2I2 + CH3OH → SiH2IOCH3 + HI", "note": "Its own record has doubts.", "ωB97M-V": -30.9, "PW6B95-D3(BJ)": -24.3, "PBE0-D3(BJ)": -17.8, "r²SCAN-D4": -28.3}, {"member": "SiH2I2 + CH3SH → SiH2ISCH3 + HI", "note": "Its own record has doubts.", "ωB97M-V": 12.9, "PW6B95-D3(BJ)": 14.8, "PBE0-D3(BJ)": 13.9, "r²SCAN-D4": 12.4}, {"member": "SiH2I2 + H2O2 → SiH2IOOH + HI", "note": "Its own record has doubts.", "ωB97M-V": -15.2, "PW6B95-D3(BJ)": -8.3, "PBE0-D3(BJ)": -1.4, "r²SCAN-D4": -14.9}, {"member": "SiH2I2 + HBr → SiH2BrI + HI", "ωB97M-V": -11.1, "PW6B95-D3(BJ)": -8.6, "PBE0-D3(BJ)": -7.1, "r²SCAN-D4": -9.7}, {"member": "SiH2I2 + HCOOH → SiH2IOCHO + HI", "ωB97M-V": -9.9, "PW6B95-D3(BJ)": -3.2, "PBE0-D3(BJ)": 4.3, "r²SCAN-D4": -5.7}, {"member": "SiH2I2 + HCl → SiH2ClI + HI", "ωB97M-V": -15.5, "PW6B95-D3(BJ)": -12.0, "PBE0-D3(BJ)": -9.2, "r²SCAN-D4": -14.1}, {"member": "SiH2I2 + HN(CH3)2 → SiH2IN(CH3)2 + HI", "ωB97M-V": 1.8, "PW6B95-D3(BJ)": 8.9, "PBE0-D3(BJ)": 10.7, "r²SCAN-D4": 5.5}, {"member": "SiH2I2 + N2H4 → SiH2INHNH2 + HI", "ωB97M-V": 8.5, "PW6B95-D3(BJ)": 14.6, "PBE0-D3(BJ)": 16.8, "r²SCAN-D4": 10.3}, {"member": "SiH2I2 + PH3 → PH2SiH2I + HI", "ωB97M-V": 54.1, "PW6B95-D3(BJ)": 54.5, "PBE0-D3(BJ)": 50.2, "r²SCAN-D4": 51.5}, {"member": "SiH2I2 + Si(CH3)3(N(CH3)2) → SiH2IN(CH3)2 + SiI(CH3)3", "ωB97M-V": -35.6, "PW6B95-D3(BJ)": -34.6, "PBE0-D3(BJ)": -36.3, "r²SCAN-D4": -36.0}, {"member": "SiH2I2 + Si2Cl6 → SiH2ISiCl3 + SiCl3I", "note": "Its own record has doubts.", "ωB97M-V": 2.1, "PW6B95-D3(BJ)": 2.5, "PBE0-D3(BJ)": 3.2, "r²SCAN-D4": 3.9}, {"member": "SiH2I2 + Si2H6 → SiH3SiH2I + SiH3I", "ωB97M-V": -3.3, "PW6B95-D3(BJ)": -2.1, "PBE0-D3(BJ)": -2.5, "r²SCAN-D4": -1.8}, {"member": "SiH2I2 + SiCl(CH3)3 → SiH2ClI + SiI(CH3)3", "ωB97M-V": 2.1, "PW6B95-D3(BJ)": 3.5, "PBE0-D3(BJ)": 2.9, "r²SCAN-D4": 3.4}, {"member": "SiH2I2 + SiH(CH3)3 → SiH3I + SiI(CH3)3", "note": "Its own record has doubts.", "ωB97M-V": -24.5, "PW6B95-D3(BJ)": -20.8, "PBE0-D3(BJ)": -22.7, "r²SCAN-D4": -22.3}, {"member": "SiH2I2 + SiH2Cl2 → SiH2ClI + SiH2ClI", "ωB97M-V": 3.3, "PW6B95-D3(BJ)": 3.8, "PBE0-D3(BJ)": 3.5, "r²SCAN-D4": 3.3}, {"member": "SiH2I2 + SiH2Cl2 → SiH2ISiHCl2 + HI", "ωB97M-V": 77.1, "PW6B95-D3(BJ)": 73.9, "PBE0-D3(BJ)": 68.4, "r²SCAN-D4": 73.3}, {"member": "SiH2I2 + SiH4 → SiH3SiH2I + HI", "ωB97M-V": 75.9, "PW6B95-D3(BJ)": 73.6, "PBE0-D3(BJ)": 67.5, "r²SCAN-D4": 71.6}, {"member": "SiH2I2 + SiHCl3 → SiH2ISiCl3 + HI", "ωB97M-V": 75.2, "PW6B95-D3(BJ)": 71.7, "PBE0-D3(BJ)": 66.5, "r²SCAN-D4": 71.9}, {"member": "SiH2I2 + Zn(C2H5)2 → SiH2ICH2CH3 + Zn(C2H5)I", "ωB97M-V": -119.9, "PW6B95-D3(BJ)": -118.3, "PBE0-D3(BJ)": -117.9, "r²SCAN-D4": -116.1}], "agreement": {"margin": 4.0, "all methods": {"on_each_member's_sign": {"agree": 20, "disagree": 1, "too_close_to_tell": 8}, "on_each_pair's_order": {"agree": 347, "disagree": 3, "too_close_to_tell": 56}}, "PW6B95-D3(BJ) against ωB97M-V": {"on_each_member's_sign": {"agree": 22, "disagree": 0, "too_close_to_tell": 7}, "on_each_pair's_order": {"agree": 362, "disagree": 0, "too_close_to_tell": 44}, "mean_difference": 2.71, "mean_absolute_difference_as_percent_of_the_mean_size": 9.9, "mean_absolute_difference_in_changes_between_members_as_percent_of_their_mean_size": 6.9}, "PBE0-D3(BJ) against ωB97M-V": {"on_each_member's_sign": {"agree": 20, "disagree": 1, "too_close_to_tell": 8}, "on_each_pair's_order": {"agree": 347, "disagree": 3, "too_close_to_tell": 56}, "mean_difference": 3.58, "mean_absolute_difference_as_percent_of_the_mean_size": 16.8, "mean_absolute_difference_in_changes_between_members_as_percent_of_their_mean_size": 14.7}, "r²SCAN-D4 against ωB97M-V": {"on_each_member's_sign": {"agree": 23, "disagree": 0, "too_close_to_tell": 6}, "on_each_pair's_order": {"agree": 364, "disagree": 0, "too_close_to_tell": 42}, "mean_difference": 0.948, "mean_absolute_difference_as_percent_of_the_mean_size": 7.2, "mean_absolute_difference_in_changes_between_members_as_percent_of_their_mean_size": 5.9}}}, {"quantity": "the enthalpy of the fastest path's highest saddle over the free reactants at 298 K, in kJ/mol", "methods_and_checks": ["Single points in def2-TZVPD in PySCF, on ωB97X-D3(BJ) structures (or in a few cases ωB97X-V's) that the learned potential OrbMol-v2 proposed, with harmonic thermal terms. Each is one reaction of free molecules in the gas, which was listed by rule, and the pair may react faster in another way. Against measurements on small molecules, ωB97M-V missed three of our five marks. Its reaction enthalpies are off by 7 kJ/mol on average (8%) in 27 cases with no transition metal, which passed, and by 20 (24%) in 14 with one, which missed. Its 16 rates of abstraction are off threefold on average, which passed. Its 12 other rates are off twentyfold, and their changes between like cases by 106%, which missed. The worst are its only two of transition metals: Ti(NMe2)4 with NH3 is ten million times too slow, for no known reason, and Fe(CO)4 with H2, which changes spin, 20,000 times too fast. Its 20 activation energies are off by 7 kJ/mol (42%), which missed. In that order CCSD(T), which lacks that Ti case, is off by 6%, 16%, elevenfold, eightfold and 21%. Four more cases have no calculated rate. Nearly all the rates are of silanes and germanes, and none is of Mo, W, Ru, Rh or Ir, nor of an exchange between centres, a silylation, an addition to an oxo or a transfer of O."], "members": [{"member": "SiH2I2 + (CH3)2NNH2 → SiH2INHN(CH3)2 + HI", "ωB97M-V": 8.8, "PW6B95-D3(BJ)": 13.6, "PBE0-D3(BJ)": 0.6, "r²SCAN-D4": -5.0}, {"member": "SiH2I2 + (CH3)3CNH2 → SiH2INHC(CH3)3 + HI", "ωB97M-V": -1.5, "PW6B95-D3(BJ)": 0.2, "PBE0-D3(BJ)": -10.6, "r²SCAN-D4": -13.8}, {"member": "SiH2I2 + Al(C2H5)3 → SiH2ICH2CH3 + Al(C2H5)2I", "ωB97M-V": 49.6, "PW6B95-D3(BJ)": 32.4, "PBE0-D3(BJ)": 35.2, "r²SCAN-D4": 44.5}, {"member": "SiH2I2 + Al(CH3)3 → SiH2ICH3 + Al(CH3)2I", "ωB97M-V": 68.2, "PW6B95-D3(BJ)": 54.9, "PBE0-D3(BJ)": 54.0, "r²SCAN-D4": 61.2}, {"member": "SiH2I2 + Al(N(CH3)2)3 → SiH2IN(CH3)2 + Al(N(CH3)2)2I", "note": "Its own record has doubts.", "ωB97M-V": -7.7, "PW6B95-D3(BJ)": -14.2, "PBE0-D3(BJ)": -10.3, "r²SCAN-D4": 1.1}, {"member": "SiH2I2 + AlH3 → SiH3I + AlH2I", "note": "Its own record has doubts.", "ωB97M-V": 2.8, "PW6B95-D3(BJ)": -11.9, "PBE0-D3(BJ)": -15.9, "r²SCAN-D4": -14.0}, {"member": "SiH2I2 + BH3 → SiH3I + BH2I", "ωB97M-V": 40.5, "PW6B95-D3(BJ)": 22.8, "PBE0-D3(BJ)": 16.3, "r²SCAN-D4": 22.0}, {"member": "SiH2I2 + CH3C(O)OH → SiH2IOC(CH3)(O) + HI", "ωB97M-V": 42.6, "PW6B95-D3(BJ)": 43.4, "PBE0-D3(BJ)": 37.8, "r²SCAN-D4": 35.3}, {"member": "SiH2I2 + CH3CH(CH3)OH → SiH2IOCH(CH3)2 + HI", "ωB97M-V": 11.0, "PW6B95-D3(BJ)": 14.1, "PBE0-D3(BJ)": 9.7, "r²SCAN-D4": 8.2}, {"member": "SiH2I2 + CH3CH2OH → SiH2IOCH2CH3 + HI", "ωB97M-V": 15.9, "PW6B95-D3(BJ)": 18.8, "PBE0-D3(BJ)": 14.6, "r²SCAN-D4": 12.6}, {"member": "SiH2I2 + CH3OH → SiH2IOCH3 + HI", "note": "Its own record has doubts.", "ωB97M-V": 44.6, "PW6B95-D3(BJ)": 46.6, "PBE0-D3(BJ)": 43.2, "r²SCAN-D4": 40.8}, {"member": "SiH2I2 + CH3SH → SiH2ISCH3 + HI", "note": "Its own record has doubts.", "ωB97M-V": 68.8, "PW6B95-D3(BJ)": 60.6, "PBE0-D3(BJ)": 47.7, "r²SCAN-D4": 50.1}, {"member": "SiH2I2 + H2O2 → SiH2IOOH + HI", "note": "Its own record has doubts.", "ωB97M-V": 51.3, "PW6B95-D3(BJ)": 53.5, "PBE0-D3(BJ)": 46.7, "r²SCAN-D4": 36.3}, {"member": "SiH2I2 + HBr → SiH2BrI + HI", "ωB97M-V": 144.8, "PW6B95-D3(BJ)": 134.6, "PBE0-D3(BJ)": 125.9, "r²SCAN-D4": 127.7}, {"member": "SiH2I2 + HCOOH → SiH2IOCHO + HI", "ωB97M-V": 61.4, "PW6B95-D3(BJ)": 61.6, "PBE0-D3(BJ)": 56.1, "r²SCAN-D4": 53.5}, {"member": "SiH2I2 + HCl → SiH2ClI + HI", "ωB97M-V": 140.7, "PW6B95-D3(BJ)": 134.8, "PBE0-D3(BJ)": 126.2, "r²SCAN-D4": 126.2}, {"member": "SiH2I2 + N2H4 → SiH2INHNH2 + HI", "ωB97M-V": 4.7, "PW6B95-D3(BJ)": 12.7, "PBE0-D3(BJ)": -0.5, "r²SCAN-D4": -5.5}, {"member": "SiH2I2 + PH3 → PH2SiH2I + HI", "ωB97M-V": 115.9, "PW6B95-D3(BJ)": 99.0, "PBE0-D3(BJ)": 81.5, "r²SCAN-D4": 81.9}, {"member": "SiH2I2 + Si(CH3)3(N(CH3)2) → SiH2IN(CH3)2 + SiI(CH3)3", "ωB97M-V": 86.5, "PW6B95-D3(BJ)": 80.5, "PBE0-D3(BJ)": 82.4, "r²SCAN-D4": 92.9}, {"member": "SiH2I2 + Si2Cl6 → SiH2ISiCl3 + SiCl3I", "note": "Its own record has doubts.", "ωB97M-V": 283.2, "PW6B95-D3(BJ)": 265.8, "PBE0-D3(BJ)": 274.0, "r²SCAN-D4": 289.4}, {"member": "SiH2I2 + Si2H6 → SiH3SiH2I + SiH3I", "ωB97M-V": 216.6, "PW6B95-D3(BJ)": 191.6, "PBE0-D3(BJ)": 190.3, "r²SCAN-D4": 201.3}, {"member": "SiH2I2 + SiCl(CH3)3 → SiH2ClI + SiI(CH3)3", "ωB97M-V": 161.7, "PW6B95-D3(BJ)": 156.4, "PBE0-D3(BJ)": 154.1, "r²SCAN-D4": 162.0}, {"member": "SiH2I2 + SiH(CH3)3 → SiH3I + SiI(CH3)3", "note": "Its own record has doubts.", "ωB97M-V": 132.9, "PW6B95-D3(BJ)": 124.3, "PBE0-D3(BJ)": 119.6, "r²SCAN-D4": 126.1}, {"member": "SiH2I2 + SiH2Cl2 → SiH2ClI + SiH2ClI", "ωB97M-V": 145.6, "PW6B95-D3(BJ)": 133.3, "PBE0-D3(BJ)": 129.5, "r²SCAN-D4": 140.9}, {"member": "SiH2I2 + SiH2Cl2 → SiH2ISiHCl2 + HI", "ωB97M-V": 220.3, "PW6B95-D3(BJ)": 196.9, "PBE0-D3(BJ)": 184.6, "r²SCAN-D4": 187.7}, {"member": "SiH2I2 + SiH4 → SiH3SiH2I + HI", "ωB97M-V": 206.3, "PW6B95-D3(BJ)": 186.2, "PBE0-D3(BJ)": 173.3, "r²SCAN-D4": 176.0}, {"member": "SiH2I2 + SiHCl3 → SiH2ISiCl3 + HI", "ωB97M-V": 238.1, "PW6B95-D3(BJ)": 214.6, "PBE0-D3(BJ)": 203.6, "r²SCAN-D4": 207.3}, {"member": "SiH2I2 + Zn(C2H5)2 → SiH2ICH2CH3 + Zn(C2H5)I", "ωB97M-V": 62.7, "PW6B95-D3(BJ)": 45.9, "PBE0-D3(BJ)": 49.1, "r²SCAN-D4": 51.7}], "agreement": {"margin": 4.0, "all methods": {"on_each_member's_sign": {"agree": 23, "disagree": 2, "too_close_to_tell": 3}, "on_each_pair's_order": {"agree": 344, "disagree": 15, "too_close_to_tell": 19}}, "PW6B95-D3(BJ) against ωB97M-V": {"on_each_member's_sign": {"agree": 26, "disagree": 0, "too_close_to_tell": 2}, "on_each_pair's_order": {"agree": 354, "disagree": 5, "too_close_to_tell": 19}, "mean_difference": -8.69, "mean_absolute_difference_as_percent_of_the_mean_size": 11.2, "mean_absolute_difference_in_changes_between_members_as_percent_of_their_mean_size": 12.1}, "PBE0-D3(BJ) against ωB97M-V": {"on_each_member's_sign": {"agree": 24, "disagree": 0, "too_close_to_tell": 4}, "on_each_pair's_order": {"agree": 353, "disagree": 4, "too_close_to_tell": 21}, "mean_difference": -14.2, "mean_absolute_difference_as_percent_of_the_mean_size": 15.1, "mean_absolute_difference_in_changes_between_members_as_percent_of_their_mean_size": 13.1}, "r²SCAN-D4 against ωB97M-V": {"on_each_member's_sign": {"agree": 23, "disagree": 2, "too_close_to_tell": 3}, "on_each_pair's_order": {"agree": 354, "disagree": 6, "too_close_to_tell": 18}, "mean_difference": -11.4, "mean_absolute_difference_as_percent_of_the_mean_size": 13.7, "mean_absolute_difference_in_changes_between_members_as_percent_of_their_mean_size": 13.6}}}]}